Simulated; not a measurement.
{"formula": "RbTiPo2", "space_group": "C2/c", "property": "magnetic ground state among collinear orders", "method": {"name": "r²SCAN+rVV10", "program": "dft", "known_error": "On insulators without a U in our tests, it told rightly whether a magnet has a net moment or is an antiferromagnet in 124 of 135, missed measured ordered moments by 0.4 μB on average, and gave an order to 9 of 22 that really have none."}, "notes": ["The moments are spins alone, and a site's is that within a sphere whose radius is about 0.4 of its atom's shortest bond.", "The values with spin–orbit coupling rest on a further run, with no atom moved and the spins started along c. All the others leave it out.", "Nearly all the compounds of Po from which the hull is built are copies of like elements' compounds, so a missing competing phase is likelier than usual.", "Without a U, the gap in r²SCAN+rVV10 of a compound with moments on an open d shell can be several times too narrow."], "caution": "Some of these results are doubtful; see the notes after them.", "values": {"magnetic_order": "antiferromagnetic", "kind_of_order_is_decided_in_this_method": true, "net_moment_μB_per_formula_unit": 0.0, "site_moments_μB": {"Ti": [0.97, -0.97], "Po": [0.06, -0.06]}, "with_spin_orbit": {"sizes_of_spin_moments_μB": {"Ti": 1.0}}, "without_it_on_the_same_k_points": {"sizes_of_spin_moments_μB": {"Ti": 0.97}}, "list_of_orders": [{"order": "the ground state's order (spins opposed in none of the Ti–Ti pairs at 3.25 Å, all at 7.39 Å and half at 7.74 Å)", "energy_meV_per_magnetic_atom": -1.7}, {"order": "spins opposed in none of the Ti–Ti pairs at 3.25 Å, none at 7.39 Å and all at 7.74 Å", "energy_meV_per_magnetic_atom": -1.3}, {"order": "parallel spins", "energy_meV_per_magnetic_atom": 0}, {"order": "spins opposed in half of the Ti–Ti pairs at 3.25 Å, half at 7.39 Å and none at 7.74 Å (0.6 μB on Ti)", "energy_meV_per_magnetic_atom": 192}, {"order": "spins opposed in all of the Ti–Ti pairs at 3.25 Å, all at 7.39 Å and all at 7.74 Å (0.4 μB on Ti)", "energy_meV_per_magnetic_atom": 255}]}, "structure": {"cell": {"a": 8.123, "b": 13.35, "c": 6.506, "beta": 114.63}, "sites": [["Rb", "4e", 0, 0.1394, 0.25], ["Ti", "4e", 0, 0.5022, 0.25], ["Po", "8f", 0.2132, 0.3825, 0.1149]], "relaxed_in": "r²SCAN+rVV10", "starting_structure": "a guess, made by putting other elements into another crystal's structure, with its cell estimated from like compounds, by learned potentials and a fit to DFT's volumes"}, "ground_state": {"method": "r²SCAN+rVV10", "program": "dft", "energy_above_hull_meV_per_atom": 0}, "notes_on_the_results": {"notes": ["By their coarse meshes of k-points, the list's energies can be several meV off.", "Spins are parallel out to 6.51 Å, and opposed in all of the Ti–Ti pairs at 7.39 Å and in half at 7.74 Å. The spins form alternating (110) layers, 6.5 Å apart.", "This is the lowest state found from ten collinear starts. The list's distances and energies, per Ti, are from rougher runs with fewer k-points, on the structure relaxed from parallel spins. With the full k-points, and relaxed only where that promised a gain, this state lies 1.7 meV per Ti below parallel spins. Relaxing this order promised next to no gain, so its structure is the one to which the parallel start relaxed. The list leaves out further states, from +193 up. In the list, the state at +192 is a metal.", "The ground state's band edges weren't searched for again with spin–orbit coupling, so its gap with that may be too wide."]}}